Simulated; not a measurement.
{"property": "segregation of a dopant, solute or vacancy to a planar fault", "host": "NiAl", "host_structure": "B2", "fault": "antiphase boundary on (1 1 2), with a shift of 1/2[1 1 -1]", "guest": "Hf on a site of Ni", "series": ["Guests on sites of Ni at the antiphase boundary on (1 1 2), with a shift of 1/2[1 1 -1] in B2 NiAl"], "definition": "A segregation energy is that of the cell with the guest at a site, less that with it at the reference, 12.3 Å from the fault's middle. A negative one means that the fault binds the guest.", "method": "r²SCAN, with plane waves and PAW, in a fixed periodic cell of 168 sites, in which the faults lie 25 Å apart and the guest 8.1 Å from its images. The learned potential PET-MAD, which knows no charge, relaxed 15 starts, with the guest or its neighbours pushed off each site. r²SCAN relaxed every atom, from each ideal site and from a form off it, keeping each start's symmetry. The plane waves faded out smoothly about a cutoff of 480 eV, with Gaussian smearing of 0.2 eV, and energies are taken to zero width. It was relaxed on 3×3×1 k-points, and its energy is on 9×7×2. The DFT code's search for lower electronic states ran on each final structure, on the coarser mesh, and included magnetic ones. PBEsol and RPBE repeated the main sites as single points on r²SCAN's structures, at 360 and 360 eV. The structures were scaled by 0.999 for PBEsol and 1.018 for RPBE, which brings the pure host to that functional's own volume. There is no spin–orbit coupling, and no vibration or temperature. Neighbours are listed out to 3.03 Å, or to 1.22 times the nearest one's distance if that is more.", "known_errors": "These segregation energies haven't been checked against measurements. Wider or longer cells, or denser k-meshes, moved the energies of ten substitutional solutes in nonmagnetic elemental metals by 0.005 eV (5%) on average, and at most by 0.02. Larger cells weren't tried in compounds. A search with three times the starts and no symmetry changed one of 13 cases drawn at random, none of them an interstitial, by over 0.01 eV. That was Ni in TiN, by 0.06, which can leave its site in several directions. A metal's expansion is an estimate, corrected by the finer mesh's stress and a guessed stiffness, and can differ by 0.05 Å from its relaxed structure's.", "doubts": ["Some of these results are doubtful; see the notes after them."], "segregation_energy_on_the_site_nearest_the_fault's_middle_eV": {"r2SCAN": -1.566, "PBEsol": -1.527, "RPBE": -1.407}, "agreement": "The methods agree on the sign. They span 0.159, or 11% of their mean size.", "sites": [{"height_ang": -0.52, "segregation_energy_eV": {"r2SCAN": -1.566, "PBEsol": -1.527, "RPBE": -1.407}, "r2SCAN": {"without_the_guest": {"neighbours_ang": "2 Al at 2.458, 1 Al at 2.471, 1 Al at 2.496, 1 Ni at 2.552, 1 Al at 2.602, 2 Ni at 2.605, 2 Al at 2.738, 1 Ni at 2.805, 1 Al at 2.982", "bader_charge_e": -1.52}, "neighbours_ang": "1 Ni at 2.536, 2 Ni at 2.574, 1 Al at 2.620, 1 Al at 2.728, 2 Al at 2.741, 1 Al at 2.774, 1 Ni at 2.852, 1 Ni at 2.861, 2 Al at 2.891, 1 Al at 2.918, 1 Ni at 3.019", "move_off_the_site_ang": 0.22, "bader_charge_e": 0.98, "segregation_on_the_coarser_mesh_eV": -1.554}}, {"height_ang": -1.81, "segregation_energy_eV": {"r2SCAN": -0.665, "PBEsol": -0.658, "RPBE": -0.611}, "r2SCAN": {"without_the_guest": {"neighbours_ang": "3 Al at 2.423, 1 Al at 2.448, 2 Al at 2.476, 1 Al at 2.513, 1 Ni at 2.552, 2 Ni at 2.800, 1 Ni at 2.851", "bader_charge_e": -1.92}, "neighbours_ang": "1 Ni at 2.474, 1 Al at 2.649, 2 Al at 2.670, 1 Al at 2.719, 2 Al at 2.736, 2 Ni at 2.760, 1 Al at 2.812, 1 Ni at 2.907, 1 Ni at 2.912, 1 Al at 2.964", "move_off_the_site_ang": 0.34, "segregation_on_the_coarser_mesh_eV": -0.674}}, {"height_ang": -2.9, "segregation_energy_eV": {"r2SCAN": -0.41}, "r2SCAN": {"without_the_guest": {"neighbours_ang": "1 Al at 2.462, 1 Al at 2.468, 2 Al at 2.483, 3 Al at 2.491, 1 Al at 2.513, 2 Ni at 2.800, 1 Ni at 2.805, 1 Ni at 2.880, 2 Ni at 2.900", "bader_charge_e": -1.84}, "neighbours_ang": "1 Ni at 2.602, 2 Al at 2.649, 2 Ni at 2.668, 1 Al at 2.713, 2 Al at 2.731, 2 Al at 2.736, 1 Al at 2.752, 2 Ni at 2.882, 1 Ni at 2.900", "move_off_the_site_ang": 0.12, "segregation_on_the_coarser_mesh_eV": -0.405}}, {"height_ang": -11.11, "segregation_energy_eV": {"r2SCAN": -0.035}, "r2SCAN": {"without_the_guest": {"neighbours_ang": "6 Al at 2.479, 2 Al at 2.482, 5 Ni at 2.864, 1 Ni at 2.869", "bader_charge_e": -1.94}, "neighbours_ang": "2 Al at 2.651, 5 Al at 2.686, 1 Al at 2.694, 2 Ni at 2.782, 2 Ni at 2.798, 1 Ni at 2.824, 1 Ni at 2.849", "move_off_the_site_ang": 0.01, "bader_charge_e": 0.86, "segregation_on_the_coarser_mesh_eV": -0.031}}, {"height_ang": -12.29, "role": "the reference", "stands_at_eV": 0.0, "r2SCAN": {"without_the_guest": {"neighbours_ang": "8 Al at 2.480, 6 Ni at 2.864", "bader_charge_e": -1.94}, "neighbours_ang": "2 Al at 2.651, 4 Al at 2.686, 2 Al at 2.691, 4 Ni at 2.790, 2 Ni at 2.835", "move_off_the_site_ang": 0.0, "bader_charge_e": 0.86}}], "relaxation_volume_at_the_reference_from_the_cell's_pressure_r2SCAN_ang3": 16.0, "clean_fault_r2SCAN": {"energy_mJ_per_m2": 826, "expansion_along_the_normal_ang": 0.14, "volume_for_each_site_ang3": 11.81}, "perfect_crystal_r2SCAN": {"space_group": "Pm-3m (221)", "unstrained_cell_to_which_the_indices_refer": {"a_ang": 2.864, "b_ang": 2.864, "c_ang": 2.864, "alpha": 90.0, "beta": 90.0, "gamma": 90.0}, "bulk_modulus_at_fixed_shape_and_sites_GPa": 176}, "structures_r2SCAN": {"about": "The atoms are those nearest the guest, in Å from it, with z along the fault's normal.", "cell_ang": [[8.1, 0.0, 0.0], [0.0, 9.921, 0.0], [-2.025, -2.5, 24.695]], "at_a_height_of_-0.52_ang": ["Hf 0.000 0.000 0.000", "Ni 0.003 -0.833 2.395", "Ni -2.080 0.991 1.146", "Ni 2.086 0.991 1.140", "Al 0.004 2.609 -0.235", "Al -0.005 -2.718 -0.235", "Al 2.133 -0.925 -1.453", "Al -2.128 -0.933 -1.454", "Al 0.004 0.781 -2.662", "Ni -1.955 1.561 -1.371", "Ni 1.962 1.566 -1.372", "Al -2.106 -1.559 1.219", "Al 2.110 -1.561 1.217", "Al 0.003 1.684 2.383", "Ni 0.003 -1.706 -2.491", "Al -2.010 0.056 3.514", "Al 2.015 0.056 3.513", "Ni 4.055 -0.285 -0.070", "Al 0.003 -3.335 2.338", "Ni 0.004 3.258 -2.554", "Ni 2.017 -3.393 -1.411", "Ni -2.018 -3.402 -1.416", "Al -2.080 3.465 1.230", "Al 2.087 3.464 1.229", "Ni -2.033 -0.077 -3.742", "Ni 2.041 -0.076 -3.744"], "at_the_reference": ["Hf 0.000 0.000 0.000", "Al 0.001 2.650 0.017", "Al -0.001 -2.650 -0.014", "Al -2.173 0.917 1.282", "Al 2.174 -0.918 -1.281", "Al -2.174 -0.921 -1.280", "Al 2.174 0.919 1.282", "Al 0.001 0.858 -2.550", "Al -0.001 -0.858 2.550", "Ni -1.983 1.582 -1.158", "Ni 1.984 1.583 -1.157", "Ni 1.984 -1.583 1.159", "Ni -1.986 -1.585 1.158", "Ni -0.001 -1.633 -2.316", "Ni 0.001 1.633 2.318", "Ni 4.050 -0.001 0.001", "Ni -0.001 3.295 -2.366", "Ni 0.000 -3.296 2.367", "Ni -2.042 3.358 1.204", "Ni 2.041 -3.359 -1.203", "Ni 2.042 3.360 1.205", "Ni -2.041 -0.041 -3.571", "Ni -2.042 -3.361 -1.203", "Ni 2.041 -0.041 -3.572", "Ni 2.041 0.040 3.572", "Ni -2.041 0.040 3.573"]}, "notes_on_the_results": {"doubts": ["The two farthest sites differ by 0.035 eV, or 2% of the largest energy near the fault, so the reference is that uncertain.", "The guest made whole atomic planes slide, by up to 0.32 Å, which a lone guest couldn't do, so its energy there may be too low."]}, "run_times": ["r²SCAN relaxation of the perfect crystal, in the DFT code (2 atoms): 16 s on 8 vCPUs (AMD EPYC).", "a search of a boundary's structures on the learned potential PET-MAD (42 atoms): 54 s on 16 vCPUs (AMD EPYC).", "r²SCAN relaxation of a fault, with single points of it and of the perfect crystal, in the DFT code (42 atoms): 952 s on 16 vCPUs (AMD EPYC).", "a search of a guest's sites and forms on the learned potential PET-MAD (168 atoms): 63 s on 16 vCPUs (AMD EPYC).", "r²SCAN runs of the wide cell without a guest, in the DFT code, 2 runs (168 atoms): 603 to 805 s each on 16 vCPUs (Intel Xeon 6975P-C).", "r²SCAN relaxation and single point of a guest at one site, in the DFT code, 10 runs (168 atoms): 897 to 2,148 s each on 32 vCPUs (AMD EPYC, AMD EPYC 9755, Intel Xeon).", "PBEsol search for the perfect crystal's volume, in the DFT code (2 atoms): 5 s on 8 vCPUs (AMD EPYC).", "PBEsol single points on r²SCAN's structures, in the DFT code, 3 runs (168 atoms): 993 to 1,427 s each on 16 vCPUs (AMD EPYC 9755, Intel Xeon, Intel Xeon 6975P-C).", "RPBE search for the perfect crystal's volume, in the DFT code (2 atoms): 7 s on 8 vCPUs (AMD EPYC).", "RPBE single points on r²SCAN's structures, in the DFT code, 3 runs (168 atoms): 664 to 851 s each on 32 vCPUs (AMD EPYC 9755)."]}